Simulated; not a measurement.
{"formula": "Li2GeAt4", "space_group": "C2/m", "property": "band gap", "method": {"name": "HSE06, without phonons or spin–orbit coupling, but for the values that name the coupling", "program": "dft", "known_error": "We have no test against measurement on compounds of Po or At, and in our tests on 56 of Tl, Pb or Bi, HSE06 without spin–orbit coupling missed the measured gap by 0.5 eV on average, and was usually too wide."}, "notes": ["The change that spin–orbit coupling makes to the gap is from HSE06 made self-consistent with it.", "In our tests on 16 gaps under 4 eV, HSE06 with the coupling was 0.2 eV narrower than measured on average, and it can be 1 eV narrower in an ionic crystal.", "Coordinates of k are in the reciprocal axes of the conventional cell.", "The remaining notes are on the crystal's structure and ground state.", "Nearly all the compounds of At from which the hull is built are copies of like elements' compounds, so a missing competing phase is likelier than usual.", "Spin–orbit coupling, left out unless a result names it, is strong in At. In our r²SCAN tests it raised four astatides' formation energies by 0.2 eV per At atom, lowered KAtF₄'s by as much, and narrowed the astatides' gaps by up to 0.9 eV."], "caution": "The crystal's structure or ground state is in some doubt; see the notes after the results.", "structure": {"cell": {"a": 16.009, "b": 4.342, "c": 7.619, "beta": 117.99}, "sites": [["Li", "4i", 0.2589, 0, 0.3152], ["Ge", "2a", 0, 0, 0], ["At", "4i", 0.1176, 0, 0.4548], ["At", "4i", 0.3684, 0, 0.0289]], "relaxed_in": "r²SCAN+rVV10", "starting_structure": "a guess, made by putting other elements into a known structure and scaling its cell"}, "values": {"band_gap_eV": 2.03, "gap_type": "indirect", "valence_top_at": "zone-boundary point k = (1, 0, −0.5)", "conduction_bottom_at": "zone-boundary point k = (1, 0, 0)", "least_direct_gap_eV": 2.11, "least_direct_gap_at": "zone-boundary point k = (1, 0, 0)", "band_gap_with_spin_orbit_eV": 1.42, "gap_type_with_spin_orbit": "direct, or nearly so", "least_direct_gap_with_spin_orbit_eV": 1.42}, "ground_state": {"method": "r²SCAN+rVV10", "program": "dft", "energy_above_hull_meV_per_atom": 36, "band_gap_eV": 1.73, "band_gap_with_spin_orbit_eV": 1.18, "magnetic_order": "none"}, "notes_on_the_results": {"notes": ["The remaining notes are on the crystal's structure and ground state.", "The crystal's relaxation moved far from the starting structure."]}, "run_times": {"this_property": ["HSE06 single point with band energies, 2 runs (7 atoms): 13 s (16 k-points, bands at 1 k-point) and 44 s (48 k-points, bands at 6 k-points) on 16 vCPUs (Intel Xeon).", "HSE06+SOC single point with band energies (7 atoms, 16 k-points, bands at 1 k-point): 2.8 min on 16 vCPUs (Intel Xeon).", "Together these used 60 vCPU-minutes."]}}